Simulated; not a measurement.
{"material": "R-3m Ba₃Nb₂O₈(0001) on Fm-3m SnF₃(111)", "family": "junctions of semiconductors and insulators", "design": {"substrate": "SnF3", "film": "Ba3Nb2O8", "fit": 1}, "method": "One abrupt interface between two stoichiometric slabs in vacuum, at 0 K, with the film strained to the substrate. Indices are on the axes of each space group's standard setting. Each crystal was relaxed beforehand in r²SCAN+rVV10 in VASP. The learned potential PET-MAD ranked its faces and endings, and with D3 chose the arrangement, and but for magnetic metals and some other magnets set the film's thinning and inner displacements and each slab's far face, which DFT holds as they are. r²SCAN+rVV10 in our DFT code (PAW, 480 eV, dipole correction) relaxed up to 6 Å on each side of the interface, and the same atoms of each slab alone, for up to three pairs of endings. The values are those of the pair with the highest work of separation less the cost of its two cuts, which is the potential's less what the bare slabs gain in DFT. Band edges are those of the unstrained bulk crystals in HSE06, plus any spin–orbit shift from r²SCAN in VASP, lined up by the atoms' potentials in each slab's middle, and followed to the interface along any field there.", "check_against_measurements": {"summary": "The valence offsets were compared with published measurements on 103 pairs, whatever face was measured, and the conduction offsets on 40, many of them derived from measured gaps. They were 0.91 and 0.93 eV off (root mean square). Half of the valence offsets were within 0.38 eV, but 19 missed by over 1 eV, and the worst by 3.9 eV. Sorted afterwards, those with a face that is said to be made neutral by a partly filled plane, or with a warning of a field, did no better than predicting no change, and those with a gap of over 6 eV were about 1.2 eV off. The work and the dipole are unchecked. About a fifth of the library was added after this comparison: most of its magnets, ordered alloys and semimetals, every crystal of over 24 atoms, and those with Pr, Nd or a noble gas.", "properties": {"valence offset": {"bar": "missed, with a mean error in a change of 0.92 eV, against a bar of 0.35 and 1.76 for predicting no change", "least_change_taken_as_resolved": "0.95 eV"}, "conduction offset": {"bar": "missed, with a mean error in a change of 0.70 eV, against a bar of 0.35 and 1.42 for predicting no change", "least_change_taken_as_resolved": "0.95 eV"}}}, "known_limit": "Our DFT code often warns that a k-mesh, which is shifted off Γ, lacks the crystal's symmetry. For 107 bulk crystals with that warning, the HSE06 gaps were within 0.1 eV of VASP's. Its effect on the slabs is untested.", "warnings": ["Nothing tests how far the two crystals would react in time, or whether this interface could be grown. Other faces, endings or oxygen contents can give very different values."], "caution": "Some of these results are doubtful; see the notes after them.", "substrate": {"formula": "SnF3", "space_group": "Fm-3m", "lattice_lengths_A": [8.683, 8.683, 8.683], "face": "(111)", "cells_in_the_ending": 2, "outer_planes_before_relaxing": "Sn, F₆ at 1.4 Å, Sn₂ at 2.5 Å", "on_the_relaxed_bare_face": "each element's outermost atom lies at a depth of 0.0 Å for F and 0.2 Å for Sn", "hse06_gap_eV": 3.97, "r2scan_rvv10_gap_without_spin_orbit_coupling_eV": 3.2, "spin_orbit_coupling_included": true, "bare_ionisation_energy_eV": 7.57, "bare_electron_affinity_eV": 3.6}, "film": {"formula": "Ba3Nb2O8", "space_group": "R-3m", "lattice_lengths_A": [6.006, 6.006, 21.349], "face": "(0001)", "cells_in_the_ending": 1, "outer_planes_before_relaxing": "Ba, O₃ at 0.7 Å, Nb at 1.3 Å, O at 2.6 Å", "on_the_relaxed_bare_face": "each element's outermost atom lies at a depth of 0.0 Å for Ba, 0.3 Å for O and 1.2 Å for Nb", "note": "The lattice lengths are the unstrained crystal's, and the bare levels the strained film's.", "hse06_gap_eV": 6.19, "r2scan_rvv10_gap_without_spin_orbit_coupling_eV": 5.24, "spin_orbit_coupling_included": true, "bare_ionisation_energy_eV": 5.53, "bare_electron_affinity_eV": -0.66}, "fit": "2 cells of Ba₃Nb₂O₈(0001) on 2 of SnF₃(111), with [1-210] along [1-10], in 65.3 Å² and 142 atoms; the film is strained by +2.2% and +2.2% in the plane and −1.4% along its normal", "values": {"valence_offset_eV": -0.57, "conduction_offset_eV": 1.65, "work_of_separation_J_per_m2": 1.23, "shortest_distance_across_A": 2.11, "interface_dipole_eV": -2.61, "alignment": "straddling (type I), with the lower conduction edge in SnF₃ and the higher valence edge in SnF₃"}, "standard_errors": {}, "definitions": {"valence_offset_eV": "The film's valence edge less the substrate's.", "conduction_offset_eV": "The film's conduction edge less the substrate's.", "work_of_separation_J_per_m2": "The energy to part the interface into two relaxed slabs, with the film still strained.", "shortest_distance_across_A": "The shortest distance between an atom of the substrate and one of the film.", "interface_dipole_eV": "How far joining raises the film's levels against the substrate's, from where a common vacuum level puts them."}, "search": ["the learned potential PET-MAD, with D3's dispersion, relaxed 32 placings, and has a work of separation of 1.19 J/m² for this one", "SnF₃(111) is made neutral by a partly filled outer plane, and ends, before relaxing and in 2 cells of its face, in Sn, F₆ at 1.4 Å, Sn₂ at 2.5 Å", "Ba₃Nb₂O₈ ends, before relaxing and in one cell of its face, in Ba, O₃ at 0.7 Å, Nb at 1.3 Å, O at 2.6 Å"], "other_endings": [], "bonding": "shortest distance across 2.11 Å (O–Sn, the film's atom first); contacts within 1.17 times their covalent radii and 0.7 Å of both atoms' shortest: O–Sn 4.6 per nm² at 2.11–2.19 Å, Nb–F 1.5 per nm² at 2.51 Å, Ba–F 9.2 per nm² at 2.63–2.95 Å", "structure": {"cell_A": [[-3.07, 5.317, 0.0], [-9.209, -5.317, 0.0], [0.0, 0.0, 51.84]], "symbols": "Sn F F F F F F Sn Sn F F F F F F Sn Sn F F F F F F Sn Sn F F F F F F Sn Sn F F F F F F Sn Sn F F F F F F Sn Sn F F F F F F Sn Sn F F F F F F Sn Ba O O O Nb O Ba O Nb O O O Ba Ba O O O Nb O Ba O Nb O O O Ba Ba O O O Nb O Ba O Nb O O O Ba Ba O O O Nb O Ba O Nb O O O Ba Ba O O O Nb O Ba O Nb O O O Ba Ba O O O Nb O Ba O Nb O O O Ba", "substrate_atoms": 64, "positions_from_the_learned_potential_A": [[-9.88, 1.34, 6.84], [-8.13, 0.2, 7.6], [-6.34, -2.02, 7.8], [-10.35, 1.04, 8.92], [-9.32, -3.76, 7.44], [-11.1, -0.73, 7.24], [-5.46, 0.43, 6.75], [-9.12, -5.26, 8.72], [-6.27, -0.08, 8.4], [-4.55, -0.47, 9.32], [-6.36, 1.78, 9.11], [-1.62, -0.86, 8.57], [-2.33, 4.03, 9.98], [-9.74, -4.17, 10.22], [-7.16, -0.66, 10.04], [-3.07, -1.72, 10.56], [-9.26, -1.84, 10.7], [-4.47, 2.58, 12.03], [-3.07, 0.15, 12.03], [-7.81, 2.58, 12.03], [-7.54, -2.74, 12.03], [-9.21, 0.15, 12.03], [-1.67, 2.58, 12.03], [-9.21, 1.77, 13.18], [-3.07, 1.77, 13.18], [-1.67, 0.96, 14.32], [-3.07, 3.39, 14.32], [-7.54, -4.35, 14.32], [-7.81, 0.96, 14.32], [-6.14, -1.93, 14.32], [-4.47, 0.96, 14.32], [-0.0, 0.0, 15.68], [-6.14, -0.0, 15.68], [-10.61, -0.96, 17.04], [-9.21, -3.39, 17.04], [-1.67, -0.96, 17.04], [-4.47, -0.96, 17.04], [-6.14, 1.93, 17.04], [-7.81, -0.96, 17.04], [-6.14, 3.54, 18.19], [-9.21, -1.77, 18.19], [-7.81, -2.58, 19.33], [-9.21, -0.15, 19.33], [-7.54, 2.74, 19.33], [-4.74, 2.74, 19.33], [-3.07, -0.15, 19.33], [-10.61, -2.58, 19.33], [-6.19, -3.39, 20.69], [-2.98, 1.68, 20.7], [-5.95, 1.64, 21.49], [-6.41, -1.12, 21.06], [-8.1, -3.81, 22.12], [-1.21, 0.3, 21.25], [-11.16, -1.27, 21.67], [-3.93, -0.11, 22.15], [-12.24, -0.06, 22.76], [-5.85, 0.05, 22.58], [-5.77, -1.68, 23.57], [-5.35, 1.05, 24.22], [-3.97, 3.66, 23.44], [-11.01, -0.22, 24.3], [-1.13, 1.15, 23.84], [-7.71, 0.41, 23.19], [-8.47, -1.87, 24.92], [-5.23, 3.56, 45.09], [-9.54, -4.05, 44.54], [-2.65, 3.64, 44.45], [-3.55, 0.46, 44.54], [-11.38, 0.03, 43.91], [-5.27, 3.63, 42.68], [-2.17, 1.75, 42.49], [-11.37, 0.14, 42.07], [-5.25, 3.58, 40.85], [-3.73, 2.7, 40.26], [-2.19, 0.03, 40.27], [-9.85, -2.62, 40.26], [-11.39, 0.03, 39.56], [-2.18, 1.8, 38.22], [-9.84, -0.85, 37.51], [-8.32, -3.5, 37.5], [-3.73, 4.46, 37.51], [-5.25, 3.58, 36.91], [-2.18, 1.81, 35.67], [-11.39, 0.03, 35.38], [-8.33, -1.73, 35.08], [-2.18, 1.81, 33.84], [-0.66, 0.93, 33.24], [-2.19, 3.57, 33.25], [-9.85, 0.92, 33.24], [-8.32, -1.74, 32.54], [-11.39, 0.03, 31.2], [-3.71, 2.69, 30.49], [-2.18, 0.04, 30.48], [-9.87, -2.63, 30.49], [-2.2, 1.81, 29.87], [-11.22, 0.3, 28.6], [-8.22, -1.86, 28.5], [-2.28, 1.64, 28.05], [-11.2, 0.05, 26.79], [-9.86, -1.26, 26.45], [-7.85, -3.47, 26.17], [-3.56, 4.51, 26.46], [-3.01, 2.06, 25.46], [-8.3, -1.75, 45.09], [-6.47, 1.27, 44.54], [-5.72, -1.67, 44.45], [-9.69, 0.46, 44.54], [-5.24, 0.03, 43.91], [-8.34, -1.69, 42.68], [-8.31, 1.75, 42.49], [-5.23, 0.14, 42.07], [-8.32, -1.74, 40.85], [-6.8, -2.62, 40.26], [-8.33, 0.03, 40.27], [-6.78, 2.69, 40.26], [-5.25, 0.03, 39.56], [-8.32, 1.8, 38.22], [-3.71, -0.85, 37.51], [-5.25, 1.82, 37.5], [-6.8, -0.86, 37.51], [-8.32, -1.74, 36.91], [-8.32, 1.81, 35.67], [-5.25, 0.03, 35.38], [-5.26, 3.58, 35.08], [-8.32, 1.81, 33.84], [-6.8, 0.93, 33.24], [-5.26, -1.75, 33.25], [-3.71, 0.92, 33.24], [-5.25, 3.58, 32.54], [-5.25, 0.03, 31.2], [-6.77, -2.62, 30.49], [-8.32, 0.04, 30.48], [-6.8, 2.69, 30.49], [-8.32, 1.8, 29.85], [-5.57, -0.48, 28.73], [-5.36, 3.86, 28.33], [-8.29, 1.78, 28.02], [-5.5, -0.03, 26.97], [-3.98, -0.79, 26.28], [-5.38, 1.8, 26.76], [-7.06, -0.69, 26.12], [-7.82, 2.07, 25.41]], "relaxed_positions_A": [[-9.88, 1.34, 6.84], [-8.13, 0.2, 7.6], [-6.34, -2.02, 7.8], [-10.35, 1.04, 8.92], [-9.32, -3.76, 7.44], [-11.1, -0.73, 7.24], [-5.46, 0.43, 6.75], [-9.12, -5.26, 8.72], [-6.27, -0.08, 8.4], [-4.55, -0.47, 9.32], [-6.36, 1.78, 9.11], [-1.62, -0.86, 8.57], [-2.33, 4.03, 9.98], [-9.74, -4.17, 10.22], [-7.16, -0.66, 10.04], [-3.07, -1.72, 10.56], [-9.26, -1.84, 10.7], [-4.47, 2.58, 12.03], [-3.07, 0.15, 12.03], [-7.81, 2.58, 12.03], [-7.54, -2.74, 12.03], [-9.21, 0.15, 12.03], [-1.67, 2.58, 12.03], [-9.21, 1.77, 13.18], [-3.07, 1.77, 13.18], [-1.67, 0.96, 14.32], [-3.07, 3.39, 14.32], [-7.54, -4.35, 14.32], [-7.81, 0.96, 14.32], [-6.14, -1.93, 14.32], [-4.47, 0.96, 14.32], [0.0, 0.0, 15.68], [-6.14, 0.0, 15.68], [-10.61, -0.96, 17.04], [-9.21, -3.39, 17.04], [-1.67, -0.96, 17.04], [-4.47, -0.96, 17.04], [-6.14, 1.93, 17.04], [-7.81, -0.96, 17.04], [-6.14, 3.54, 18.19], [-9.21, -1.77, 18.19], [-7.81, -2.58, 19.33], [-9.21, -0.15, 19.33], [-7.54, 2.74, 19.33], [-4.74, 2.74, 19.33], [-3.07, -0.15, 19.33], [-10.61, -2.58, 19.33], [-6.2, -3.38, 20.68], [-2.97, 1.68, 20.69], [-5.97, 1.62, 21.49], [-6.42, -1.15, 21.08], [-8.11, -3.81, 22.03], [-1.22, 0.3, 21.23], [-11.16, -1.25, 21.65], [-3.93, -0.09, 22.13], [-12.24, -0.04, 22.73], [-5.85, 0.04, 22.58], [-5.74, -1.68, 23.56], [-5.33, 1.03, 24.23], [-3.92, 3.66, 23.44], [-10.99, -0.11, 24.27], [-1.13, 1.17, 23.78], [-7.7, 0.41, 23.21], [-8.47, -1.88, 24.9], [-5.27, 3.58, 45.08], [-9.57, -4.04, 44.52], [-2.69, 3.66, 44.43], [-3.58, 0.47, 44.52], [-11.41, 0.05, 43.89], [-5.31, 3.64, 42.67], [-2.2, 1.76, 42.48], [-11.4, 0.15, 42.05], [-5.29, 3.59, 40.83], [-3.76, 2.71, 40.25], [-2.22, 0.04, 40.25], [-9.88, -2.61, 40.25], [-11.42, 0.05, 39.54], [-2.22, 1.82, 38.2], [-9.88, -0.84, 37.49], [-8.36, -3.49, 37.49], [-3.76, 4.48, 37.49], [-5.29, 3.59, 36.9], [-2.22, 1.82, 35.66], [-11.42, 0.05, 35.36], [-8.36, -1.72, 35.06], [-2.22, 1.82, 33.82], [-0.69, 0.94, 33.23], [-2.22, 3.58, 33.23], [-9.88, 0.94, 33.23], [-8.36, -1.72, 32.52], [-11.43, 0.05, 31.18], [-3.74, 2.71, 30.47], [-2.22, 0.06, 30.47], [-9.9, -2.61, 30.47], [-2.23, 1.82, 29.86], [-11.23, 0.21, 28.58], [-8.28, -1.79, 28.5], [-2.28, 1.67, 28.04], [-11.22, 0.05, 26.76], [-9.86, -1.23, 26.38], [-7.92, -3.45, 26.2], [-3.58, 4.52, 26.4], [-3.01, 2.02, 25.45], [-8.34, -1.74, 45.08], [-6.5, 1.28, 44.52], [-5.76, -1.66, 44.43], [-9.72, 0.47, 44.52], [-5.27, 0.05, 43.89], [-8.38, -1.68, 42.67], [-8.34, 1.76, 42.48], [-5.26, 0.15, 42.05], [-8.36, -1.72, 40.83], [-6.83, -2.6, 40.25], [-8.36, 0.04, 40.25], [-6.81, 2.71, 40.25], [-5.29, 0.05, 39.54], [-8.36, 1.82, 38.2], [-3.74, -0.84, 37.49], [-5.29, 1.83, 37.49], [-6.83, -0.84, 37.49], [-8.35, -1.72, 36.9], [-8.36, 1.82, 35.66], [-5.29, 0.05, 35.36], [-5.29, 3.6, 35.06], [-8.36, 1.82, 33.82], [-6.83, 0.94, 33.23], [-5.29, -1.73, 33.23], [-3.74, 0.94, 33.23], [-5.29, 3.59, 32.52], [-5.29, 0.05, 31.18], [-6.81, -2.61, 30.47], [-8.36, 0.06, 30.47], [-6.83, 2.7, 30.47], [-8.35, 1.82, 29.84], [-5.58, -0.52, 28.71], [-5.33, 3.86, 28.32], [-8.32, 1.74, 28.0], [-5.5, -0.05, 26.95], [-3.96, -0.78, 26.27], [-5.39, 1.78, 26.77], [-7.06, -0.7, 26.09], [-7.83, 2.05, 25.42]], "largest_force_eV_per_A": 0.058}, "notes_on_the_results": {"warnings": ["SnF₃'s bare levels, and so the dipole, are those of its partly filled plane, and may be far from a real surface's. So may the line-up, where the crystals hardly bond.", "The joined cell has rearranged, moving an atom of F in SnF₃ by 1.9 Å, and another search could end elsewhere.", "Alone, the slab of SnF₃ has rearranged, moving an atom of F by 2.1 Å. Its bare levels are that slab's, and the work is measured against it."]}, "run_times": ["structure search with the learned potential PET-MAD and D3 (142 atoms): 539 s on 16 vCPUs (AMD EPYC).", "r²SCAN+rVV10 potentials and edges of a bulk crystal in our DFT code, 2 runs (8 to 13 atoms): 5 to 6 s each on 16 vCPUs (AMD EPYC).", "HSE06 band edges of a bulk crystal in our DFT code, 2 runs (8 to 13 atoms): 7 to 11 s each on 16 vCPUs (AMD EPYC).", "r²SCAN+rVV10 relaxation of a slab in our DFT code, 3 runs (64 to 142 atoms): 79 to 621 s each on 16 vCPUs (Intel Xeon).", "r²SCAN+rVV10 single point of a slab in our DFT code, 3 runs (64 to 142 atoms): 39 to 141 s each on 16 vCPUs (Intel Xeon)."]}